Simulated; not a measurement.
{"material": "Pnma GeS(100) on P6₃/mmc BN(0001)", "family": "junctions of semiconductors and insulators", "design": {"substrate": "BN", "film": "GeS", "fit": 1}, "method": "One abrupt interface between two stoichiometric slabs in vacuum, at 0 K, with the film strained to the substrate. Each crystal was relaxed beforehand in r²SCAN+rVV10 in VASP. The learned potential PET-MAD ranked its faces and endings, and with D3 chose the arrangement, and but for a ferromagnet set the film's thinning and inner displacements and each slab's far face, which DFT holds as they are. r²SCAN+rVV10 in our DFT code (PAW, 480 eV, dipole correction) relaxed up to 6 Å on each side of the interface, and the same atoms of each slab alone, for up to three pairs of endings. The values are those of the pair with the highest work of separation less what its two cuts cost in the potential. Band edges are those of the unstrained bulk crystals in HSE06, plus any spin–orbit shift from r²SCAN in VASP, lined up by the atoms' potentials in each slab's middle, and followed to the interface along any field there.", "check_against_measurements": {"summary": "The valence offsets were compared with published measurements on 103 pairs, whatever face was measured, and the conduction offsets on 40, many of them derived from measured gaps. They were 0.91 and 0.93 eV off (root mean square). Half of the valence offsets were within 0.38 eV, but 19 missed by over 1 eV, and the worst by 3.9 eV. Sorted afterwards, those with a face that is said to be made neutral by a partly filled plane, or with a warning of a field, did no better than predicting no change, and those with a gap of over 6 eV were about 1.2 eV off. The work and the dipole are unchecked. About a fifth of the library was added after this comparison: most of its magnets, ordered alloys and semimetals, every crystal of over 24 atoms, and those with Pr, Nd or a noble gas.", "properties": {"valence offset": {"bar": "missed, with a mean error in a change of 0.92 eV, against a bar of 0.35 and 1.76 for predicting no change", "least_change_taken_as_resolved": "0.95 eV"}, "conduction offset": {"bar": "missed, with a mean error in a change of 0.70 eV, against a bar of 0.35 and 1.42 for predicting no change", "least_change_taken_as_resolved": "0.95 eV"}}}, "warnings": ["Nothing tests whether the two crystals would react, or whether this interface could be grown. Other faces, endings or oxygen contents can give very different values."], "substrate": {"formula": "BN", "space_group": "P6_3/mmc", "lattice_lengths_A": [2.502, 2.502, 6.471], "face": "(0001)", "cells_in_the_ending": 1, "outer_planes_before_relaxing": "BN, BN at 3.2 Å", "hse06_gap_eV": 5.52, "spin_orbit_coupling_included": false, "bare_ionisation_energy_eV": 6.58, "bare_electron_affinity_eV": 1.07}, "film": {"formula": "GeS", "space_group": "Pnma", "lattice_lengths_A": [10.519, 3.602, 4.409], "face": "(100)", "cells_in_the_ending": 1, "outer_planes_before_relaxing": "GeS, GeS at 2.5 Å", "hse06_gap_eV": 1.69, "spin_orbit_coupling_included": true, "bare_ionisation_energy_eV": 5.16, "bare_electron_affinity_eV": 3.47}, "fit": "2 cells of GeS(100) on 6 of BN(0001), with [001] along [1-100], in 32.5 Å² and 112 atoms; the film is strained by +4.2% and −1.7% in the plane and −0.4% along its normal", "values": {"valence_offset_eV": 1.71, "conduction_offset_eV": -2.12, "work_of_separation_J_per_m2": 0.34, "shortest_distance_across_A": 3.33, "interface_dipole_eV": 0.29, "alignment": "straddling (type I), with the lower conduction edge in GeS and the higher valence edge in GeS"}, "standard_errors": {}, "definitions": {"valence_offset_eV": "The film's valence edge less the substrate's.", "conduction_offset_eV": "The film's conduction edge less the substrate's.", "work_of_separation_J_per_m2": "The energy to part the interface into two relaxed slabs, with the film still strained.", "shortest_distance_across_A": "The shortest distance between an atom of the substrate and one of the film.", "interface_dipole_eV": "How far joining raises the film's levels against the substrate's, from where a common vacuum level puts them."}, "search": ["the learned potential PET-MAD, with D3's dispersion, relaxed 32 placings, and has a work of separation of 0.30 J/m² for this one", "BN ends, before relaxing and in one cell of its face, in BN, BN at 3.2 Å", "GeS ends, before relaxing and in one cell of its face, in GeS, GeS at 2.5 Å"], "other_endings": [], "bonding": "shortest distance across 3.33 Å (Ge–B, the film's atom first); contacts within 1.17 times their covalent radii and 0.7 Å of both atoms' shortest: none", "structure": {"cell_A": [[0.0, 4.334, 0.0], [-7.507, 0.0, 0.0], [0.0, 0.0, 57.6]], "symbols": "B N B N B N B N B N B N B N B N B N B N B N B N B N B N B N B N B N B N B N B N B N B N B N B N B N B N B N B N B N B N B N B N B N B N B N B N Ge S S Ge Ge S S Ge Ge S S Ge Ge S S Ge Ge S S Ge Ge S S Ge Ge S S Ge Ge S S Ge Ge S S Ge Ge S S Ge", "substrate_atoms": 72, "positions_from_the_learned_potential_A": [[-4.99, 1.44, 6.99], [-3.74, 0.72, 6.99], [-3.76, 0.71, 10.31], [-5.01, 1.44, 10.31], [-5.0, 1.44, 13.68], [-3.75, 0.72, 13.68], [-3.75, 0.72, 16.91], [-5.0, 1.44, 16.91], [-5.0, 1.45, 20.27], [-3.75, 0.73, 20.27], [-3.77, 0.73, 23.61], [-5.02, 1.45, 23.61], [-6.24, 3.61, 6.99], [-4.99, 2.89, 6.99], [-5.01, 2.88, 10.31], [-6.27, 3.6, 10.31], [-6.26, 3.61, 13.68], [-5.0, 2.89, 13.68], [-5.0, 2.89, 16.91], [-6.26, 3.61, 16.91], [-6.25, 3.62, 20.27], [-5.0, 2.89, 20.27], [-5.02, 2.9, 23.62], [-6.28, 3.62, 23.61], [-2.49, 1.44, 6.99], [-1.23, 0.72, 6.99], [-1.26, 0.71, 10.31], [-2.51, 1.44, 10.31], [-2.5, 1.44, 13.68], [-1.25, 0.72, 13.68], [-1.25, 0.72, 16.91], [-2.5, 1.44, 16.91], [-2.5, 1.45, 20.27], [-1.25, 0.73, 20.27], [-1.27, 0.73, 23.62], [-2.52, 1.45, 23.61], [-3.74, 3.61, 6.99], [-2.49, 2.89, 6.99], [-2.51, 2.88, 10.31], [-3.76, 3.6, 10.31], [-3.75, 3.61, 13.68], [-2.5, 2.89, 13.68], [-2.5, 2.89, 16.91], [-3.75, 3.61, 16.91], [-3.75, 3.62, 20.27], [-2.5, 2.89, 20.27], [-2.52, 2.9, 23.62], [-3.77, 3.62, 23.61], [-7.49, 1.44, 6.99], [-6.24, 0.72, 6.99], [-6.27, 0.71, 10.31], [-0.01, 1.44, 10.31], [0.0, 1.44, 13.68], [-6.26, 0.72, 13.68], [-6.26, 0.72, 16.91], [0.0, 1.44, 16.91], [-7.5, 1.45, 20.27], [-6.25, 0.73, 20.27], [-6.28, 0.73, 23.61], [-0.02, 1.45, 23.61], [-1.23, 3.61, 6.99], [-7.49, 2.89, 6.99], [-0.01, 2.88, 10.31], [-1.26, 3.6, 10.31], [-1.25, 3.61, 13.68], [0.0, 2.89, 13.68], [0.0, 2.89, 16.91], [-1.25, 3.61, 16.91], [-1.25, 3.62, 20.27], [-7.5, 2.89, 20.27], [-0.02, 2.9, 23.62], [-1.27, 3.62, 23.61], [-3.06, 2.9, 50.61], [-1.18, 0.16, 50.34], [-3.05, 2.34, 48.29], [-1.17, 0.75, 48.01], [-3.06, 4.1, 45.31], [-1.18, 2.53, 45.02], [-3.05, 0.37, 42.96], [-1.18, 1.94, 42.67], [-3.05, 3.05, 40.07], [-1.18, 0.29, 39.78], [-3.05, 2.46, 37.72], [-1.18, 0.89, 37.43], [-3.06, 4.1, 34.83], [-1.18, 2.53, 34.54], [-3.05, 0.37, 32.48], [-1.18, 1.94, 32.2], [-3.05, 2.93, 29.48], [-1.17, 0.19, 29.22], [-3.06, 2.35, 27.14], [-1.18, 0.75, 26.91], [-6.81, 2.9, 50.61], [-4.93, 0.16, 50.34], [-6.8, 2.34, 48.29], [-4.93, 0.75, 48.01], [-6.81, 4.1, 45.31], [-4.93, 2.53, 45.02], [-6.81, 0.37, 42.96], [-4.93, 1.94, 42.67], [-6.81, 3.05, 40.07], [-4.93, 0.29, 39.78], [-6.81, 2.46, 37.72], [-4.93, 0.89, 37.43], [-6.81, 4.1, 34.83], [-4.93, 2.53, 34.54], [-6.81, 0.37, 32.48], [-4.93, 1.94, 32.2], [-6.81, 2.93, 29.48], [-4.93, 0.19, 29.24], [-6.8, 2.35, 27.13], [-4.93, 0.73, 26.93]], "relaxed_positions_A": [[-4.99, 1.44, 6.99], [-3.74, 0.72, 6.99], [-3.76, 0.71, 10.31], [-5.01, 1.44, 10.31], [-5.0, 1.44, 13.68], [-3.75, 0.72, 13.68], [-3.75, 0.72, 16.91], [-5.0, 1.44, 16.91], [-5.0, 1.44, 20.26], [-3.75, 0.72, 20.26], [-3.76, 0.73, 23.58], [-5.02, 1.46, 23.59], [-6.24, 3.61, 6.99], [-4.99, 2.89, 6.99], [-5.01, 2.88, 10.31], [-6.27, 3.6, 10.31], [-6.26, 3.61, 13.68], [-5.0, 2.89, 13.68], [-5.0, 2.89, 16.91], [-6.26, 3.61, 16.91], [-6.26, 3.61, 20.26], [-5.0, 2.89, 20.26], [-5.02, 2.9, 23.59], [-6.27, 3.62, 23.58], [-2.49, 1.44, 6.99], [-1.23, 0.72, 6.99], [-1.26, 0.71, 10.31], [-2.51, 1.44, 10.31], [-2.5, 1.44, 13.68], [-1.25, 0.72, 13.68], [-1.25, 0.72, 16.91], [-2.5, 1.44, 16.91], [-2.5, 1.44, 20.26], [-1.25, 0.72, 20.26], [-1.26, 0.73, 23.58], [-2.51, 1.45, 23.58], [-3.74, 3.61, 6.99], [-2.49, 2.89, 6.99], [-2.51, 2.88, 10.31], [-3.76, 3.6, 10.31], [-3.75, 3.61, 13.68], [-2.5, 2.89, 13.68], [-2.5, 2.89, 16.91], [-3.75, 3.61, 16.91], [-3.75, 3.61, 20.26], [-2.5, 2.89, 20.26], [-2.52, 2.9, 23.59], [-3.77, 3.62, 23.58], [-7.49, 1.44, 6.99], [-6.24, 0.72, 6.99], [-6.27, 0.71, 10.31], [-0.01, 1.44, 10.31], [0.0, 1.44, 13.68], [-6.26, 0.72, 13.68], [-6.26, 0.72, 16.91], [0.0, 1.44, 16.91], [-7.51, 1.44, 20.26], [-6.25, 0.72, 20.26], [-6.27, 0.73, 23.58], [-0.01, 1.45, 23.58], [-1.23, 3.61, 6.99], [-7.49, 2.89, 6.99], [-0.01, 2.88, 10.31], [-1.26, 3.6, 10.31], [-1.25, 3.61, 13.68], [0.0, 2.89, 13.68], [0.0, 2.89, 16.91], [-1.25, 3.61, 16.91], [-1.25, 3.61, 20.26], [-7.51, 2.89, 20.26], [-0.01, 2.9, 23.59], [-1.26, 3.62, 23.58], [-3.05, 2.86, 50.57], [-1.17, 0.12, 50.29], [-3.05, 2.29, 48.24], [-1.17, 0.71, 47.97], [-3.05, 4.06, 45.26], [-1.18, 2.49, 44.97], [-3.05, 0.32, 42.91], [-1.18, 1.89, 42.63], [-3.05, 3.01, 40.02], [-1.18, 0.25, 39.73], [-3.05, 2.42, 37.67], [-1.17, 0.84, 37.39], [-3.05, 4.06, 34.78], [-1.18, 2.49, 34.5], [-3.05, 0.32, 32.44], [-1.18, 1.89, 32.15], [-3.05, 2.93, 29.48], [-1.17, 0.18, 29.23], [-3.05, 2.35, 27.14], [-1.17, 0.76, 26.91], [-6.81, 2.86, 50.57], [-4.93, 0.12, 50.29], [-6.8, 2.29, 48.24], [-4.92, 0.71, 47.97], [-6.81, 4.06, 45.26], [-4.93, 2.49, 44.97], [-6.81, 0.32, 42.91], [-4.93, 1.89, 42.63], [-6.81, 3.01, 40.02], [-4.93, 0.25, 39.73], [-6.8, 2.42, 37.67], [-4.93, 0.84, 37.39], [-6.81, 4.06, 34.78], [-4.93, 2.49, 34.5], [-6.81, 0.32, 32.44], [-4.93, 1.89, 32.15], [-6.8, 2.93, 29.48], [-4.93, 0.19, 29.24], [-6.8, 2.34, 27.14], [-4.92, 0.74, 26.91]], "largest_force_eV_per_A": 0.057}, "run_times": ["structure search with the learned potential PET-MAD and D3 (112 atoms): 399 s on 16 vCPUs (AMD EPYC).", "r²SCAN+rVV10 potentials and edges of a bulk crystal in our DFT code, 2 runs (4 to 8 atoms): 3 to 6 s each on 16 vCPUs (AMD EPYC, Intel Xeon).", "HSE06 band edges of a bulk crystal in our DFT code, 2 runs (4 to 8 atoms): 4 to 6 s each on 16 vCPUs (AMD EPYC).", "r²SCAN+rVV10 relaxation of a slab in our DFT code, 3 runs (40 to 112 atoms): 18 to 110 s each on 16 vCPUs (AMD EPYC).", "r²SCAN+rVV10 single point of a slab in our DFT code, 3 runs (40 to 112 atoms): 26 to 90 s each on 16 vCPUs (AMD EPYC, Intel Xeon)."]}